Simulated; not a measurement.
{"material": "Pmc2₁ ScAlN₂(110) [wurtzite (10-10)] on P2₁/c Ba₃As₁₄(010)", "family": "junctions of semiconductors and insulators", "design": {"substrate": "Ba3As14", "film": "ScAlN2", "fit": 1}, "method": "One abrupt interface between two stoichiometric slabs in vacuum, at 0 K, with the film strained to the substrate. Indices are on the axes of each space group's standard setting. Each crystal was relaxed beforehand in r²SCAN+rVV10 in VASP. The learned potential PET-MAD ranked its faces and endings, and with D3 chose the arrangement, and but for magnetic metals and some other magnets set the film's thinning and inner displacements and each slab's far face, which DFT holds as they are. r²SCAN+rVV10 in our DFT code (PAW, 480 eV, dipole correction) relaxed up to 6 Å on each side of the interface, and the same atoms of each slab alone, for up to three pairs of endings. The values are those of the pair with the highest work of separation less the cost of its two cuts, which is the potential's less what the bare slabs gain in DFT. Band edges are those of the unstrained bulk crystals in HSE06, plus any spin–orbit shift from r²SCAN in VASP, lined up by the atoms' potentials in each slab's middle, and followed to the interface along any field there.", "check_against_measurements": {"summary": "The valence offsets were compared with published measurements on 103 pairs, whatever face was measured, and the conduction offsets on 40, many of them derived from measured gaps. They were 0.91 and 0.93 eV off (root mean square). Half of the valence offsets were within 0.38 eV, but 19 missed by over 1 eV, and the worst by 3.9 eV. Sorted afterwards, those with a face that is said to be made neutral by a partly filled plane, or with a warning of a field, did no better than predicting no change, and those with a gap of over 6 eV were about 1.2 eV off. The work and the dipole are unchecked. About a fifth of the library was added after this comparison: most of its magnets, ordered alloys and semimetals, every crystal of over 24 atoms, and those with Pr, Nd or a noble gas.", "properties": {"valence offset": {"bar": "missed, with a mean error in a change of 0.92 eV, against a bar of 0.35 and 1.76 for predicting no change", "least_change_taken_as_resolved": "0.95 eV"}, "conduction offset": {"bar": "missed, with a mean error in a change of 0.70 eV, against a bar of 0.35 and 1.42 for predicting no change", "least_change_taken_as_resolved": "0.95 eV"}}}, "warnings": ["Only those faces of Ba₃As₁₄ that have small cells were tried, so it may have one of lower energy.", "ScAlN₂ is a small ordered cell, which stands for a crystal whose mixed atoms are usually disordered. Its gap and band edges may differ from a random one's by a few tenths of an eV.", "Nothing tests how far the two crystals would react in time, or whether this interface could be grown. Other faces, endings or oxygen contents can give very different values."], "caution": "Some of these results are doubtful; see the notes after them.", "substrate": {"formula": "Ba3As14", "space_group": "P2_1/c", "lattice_lengths_A": [6.878, 13.681, 12.175], "face": "(010)", "cells_in_the_ending": 1, "outer_planes_before_relaxing": "As, As at 0.8 Å, As at 1.3 Å, BaAs at 1.8 Å (the cut goes through a plane of As₂, and leaves it partly filled, with As)", "on_the_relaxed_bare_face": "each element's outermost atom lies at a depth of 0.0 Å for As and 2.1 Å for Ba", "hse06_gap_eV": 1.76, "r2scan_rvv10_gap_without_spin_orbit_coupling_eV": 1.4, "spin_orbit_coupling_included": true, "bare_ionisation_energy_eV": 5.55, "bare_electron_affinity_eV": 3.79}, "film": {"formula": "ScAlN2", "space_group": "Pmc2_1", "lattice_lengths_A": [3.322, 5.916, 4.934], "face": "(110)", "cells_in_the_ending": 1, "outer_planes_before_relaxing": "ScAlN₂, ScAlN₂ at 1.0 Å, ScAlN₂ at 3.0 Å", "on_the_relaxed_bare_face": "each element's outermost atom lies at a depth of 0.0 Å for Sc, 0.1 Å for N and 0.4 Å for Al", "note": "The lattice lengths are the unstrained crystal's, and the bare levels the strained film's.", "hse06_gap_eV": 4.21, "r2scan_rvv10_gap_without_spin_orbit_coupling_eV": 3.37, "spin_orbit_coupling_included": false, "bare_ionisation_energy_eV": 5.15, "bare_electron_affinity_eV": 0.94}, "fit": "2 cells of ScAlN₂(110) on 1 of Ba₃As₁₄(010), with [1-10] along [100], in 69.2 Å² and 180 atoms; the film is strained by +2.1% and +1.3% in the plane and −1.8% along its normal", "values": {"valence_offset_eV": -1.11, "conduction_offset_eV": 1.34, "work_of_separation_J_per_m2": 1.01, "shortest_distance_across_A": 1.85, "interface_dipole_eV": -1.5, "alignment": "straddling (type I), with the lower conduction edge in Ba₃As₁₄ and the higher valence edge in Ba₃As₁₄"}, "standard_errors": {}, "definitions": {"valence_offset_eV": "The film's valence edge less the substrate's.", "conduction_offset_eV": "The film's conduction edge less the substrate's.", "work_of_separation_J_per_m2": "The energy to part the interface into two relaxed slabs, with the film still strained.", "shortest_distance_across_A": "The shortest distance between an atom of the substrate and one of the film.", "interface_dipole_eV": "How far joining raises the film's levels against the substrate's, from where a common vacuum level puts them."}, "search": ["the learned potential PET-MAD, with D3's dispersion, relaxed 32 placings, and has a work of separation of 0.93 J/m² for this one", "Ba₃As₁₄ ends, before relaxing and in one cell of its face, in As, As at 0.8 Å, As at 1.3 Å, BaAs at 1.8 Å (the cut goes through a plane of As₂, and leaves it partly filled, with As)", "ScAlN₂ ends, before relaxing and in one cell of its face, in ScAlN₂, ScAlN₂ at 1.0 Å, ScAlN₂ at 3.0 Å", "ScAlN₂'s indices are on its ordered cell's axes, and its (110) is the (10-10) face of its parent wurtzite"], "other_endings": [], "bonding": "shortest distance across 1.85 Å (N–As, the film's atom first); contacts within 1.17 times their covalent radii and 0.7 Å of both atoms' shortest: N–As 1.4 per nm² at 1.85 Å, Al–As 1.4 per nm² at 2.51 Å, N–Ba 1.4 per nm² at 2.70 Å, Sc–As 2.9 per nm² at 2.94–3.20 Å", "structure": {"cell_A": [[6.878, 0.0, 0.0], [-0.032, 10.067, 0.0], [0.0, 0.0, 60.48]], "symbols": "As As As Ba As As As As Ba As As As As Ba As As As As As As Ba As As As As Ba As As As As Ba As As As As As As Ba As As As As Ba As As As As Ba As As As As As As Ba As As As As Ba As As As As Ba As As As N Sc Al N N Al Sc N N Sc Al N N Al Sc N N Sc Al N N Al Sc N N Sc Al N N Al Sc N N Sc Al N N Al Sc N N Sc Al N N Al Sc N N Sc Al N N Al Sc N N Sc Al N N Al Sc N N Sc Al N N Al Sc N N Sc Al N N Al Sc N N Sc Al N N Al Sc N N Sc Al N N Al Sc N N Sc Al N N Al Sc N N Sc Al N N Al Sc N", "substrate_atoms": 68, "positions_from_the_learned_potential_A": [[1.08, 8.62, 6.52], [2.75, 7.13, 7.47], [1.45, 5.11, 7.9], [1.79, 0.87, 8.67], [6.26, 8.39, 8.14], [6.52, 6.11, 9.06], [2.9, 8.13, 9.71], [6.08, 1.9, 10.41], [3.47, 5.04, 10.54], [0.6, 8.01, 10.36], [3.86, 1.78, 11.25], [0.4, 3.76, 11.54], [0.67, 1.39, 12.39], [4.74, 8.78, 12.57], [5.68, 4.77, 12.99], [4.28, 2.82, 13.43], [2.55, 6.35, 13.47], [6.0, 1.32, 14.24], [0.82, 7.85, 14.29], [2.22, 9.81, 14.72], [1.32, 3.75, 15.14], [4.09, 6.43, 15.32], [3.8, 8.79, 16.2], [0.43, 6.8, 16.46], [4.18, 3.16, 17.23], [0.0, 0.0, 17.28], [2.67, 6.9, 17.33], [6.42, 3.27, 18.09], [3.05, 1.28, 18.36], [2.75, 3.64, 19.23], [5.53, 6.32, 19.41], [4.63, 0.26, 19.83], [6.02, 2.22, 20.27], [0.84, 8.75, 20.31], [4.3, 3.71, 21.08], [2.57, 7.25, 21.13], [1.17, 5.29, 21.56], [2.1, 1.28, 21.98], [6.18, 8.67, 22.16], [6.47, 6.31, 23.04], [2.96, 8.3, 23.3], [6.12, 1.87, 24.07], [3.42, 5.03, 24.12], [0.73, 8.2, 24.17], [3.88, 1.77, 24.94], [0.37, 3.76, 25.2], [0.67, 1.39, 26.07], [4.74, 8.78, 26.25], [5.68, 4.77, 26.67], [4.28, 2.82, 27.11], [2.55, 6.35, 27.15], [6.0, 1.32, 27.92], [0.82, 7.85, 27.97], [2.22, 9.81, 28.41], [1.21, 3.79, 28.71], [4.09, 6.4, 29.02], [3.8, 8.78, 29.89], [0.42, 6.81, 30.2], [3.4, 2.86, 31.28], [6.85, 0.0, 30.66], [2.66, 6.86, 31.02], [5.78, 3.29, 31.31], [2.83, 0.83, 32.67], [2.64, 3.16, 33.62], [5.34, 6.67, 33.22], [4.9, 10.06, 33.5], [6.39, 2.05, 33.28], [4.87, 3.32, 34.6], [6.86, 4.7, 53.77], [6.81, 2.73, 53.96], [3.29, 2.86, 53.53], [3.18, 4.6, 53.88], [1.7, 2.09, 53.09], [1.65, 0.18, 53.04], [4.95, 5.18, 53.06], [4.98, 2.32, 52.97], [1.67, 4.82, 51.09], [1.59, 2.67, 51.07], [4.98, 2.77, 51.06], [4.85, 4.64, 51.05], [3.41, 2.13, 50.26], [3.33, 0.23, 50.18], [6.64, 5.18, 50.18], [6.61, 2.32, 50.14], [3.34, 4.85, 48.29], [3.31, 2.68, 48.28], [6.65, 2.76, 48.26], [6.54, 4.64, 48.19], [5.1, 2.14, 47.4], [5.01, 0.25, 47.34], [1.45, 5.19, 47.32], [1.42, 2.32, 47.31], [4.99, 4.85, 45.45], [4.96, 2.68, 45.43], [1.42, 2.76, 45.41], [1.31, 4.64, 45.35], [6.75, 2.14, 44.56], [6.65, 0.25, 44.5], [3.1, 5.19, 44.48], [3.06, 2.32, 44.46], [6.64, 4.85, 42.61], [6.61, 2.68, 42.59], [3.07, 2.76, 42.57], [2.96, 4.64, 42.51], [1.52, 2.14, 41.72], [1.43, 0.25, 41.66], [4.75, 5.19, 41.64], [4.71, 2.32, 41.62], [1.46, 4.84, 39.78], [1.4, 2.65, 39.76], [4.75, 2.75, 39.77], [4.66, 4.65, 39.65], [3.21, 2.1, 38.92], [3.1, 0.23, 38.82], [6.48, 5.28, 38.89], [6.36, 2.24, 38.88], [3.12, 4.81, 36.99], [3.05, 2.65, 37.0], [6.49, 2.75, 37.08], [6.41, 4.63, 36.93], [4.94, 2.2, 36.08], [4.79, 0.3, 36.05], [1.31, 5.15, 35.96], [1.19, 2.24, 36.27], [6.84, 9.73, 53.77], [6.79, 7.77, 53.96], [3.28, 7.9, 53.53], [3.16, 9.64, 53.88], [1.68, 7.12, 53.09], [1.64, 5.21, 53.04], [4.97, 0.14, 53.06], [4.96, 7.36, 52.97], [1.66, 9.85, 51.09], [1.58, 7.7, 51.07], [4.97, 7.8, 51.06], [4.84, 9.67, 51.05], [3.39, 7.16, 50.26], [3.31, 5.26, 50.18], [6.66, 0.15, 50.18], [6.59, 7.35, 50.14], [3.33, 9.89, 48.29], [3.29, 7.71, 48.28], [6.64, 7.79, 48.26], [6.53, 9.67, 48.19], [5.08, 7.17, 47.4], [4.99, 5.28, 47.34], [1.47, 0.16, 47.32], [1.4, 7.35, 47.31], [4.97, 9.89, 45.45], [4.94, 7.71, 45.43], [1.41, 7.79, 45.41], [1.3, 9.67, 45.35], [6.73, 7.17, 44.56], [6.64, 5.28, 44.5], [3.12, 0.16, 44.48], [3.05, 7.35, 44.46], [6.62, 9.89, 42.61], [6.59, 7.71, 42.59], [3.06, 7.79, 42.57], [2.95, 9.67, 42.51], [1.5, 7.17, 41.72], [1.41, 5.28, 41.66], [4.76, 0.16, 41.64], [4.7, 7.35, 41.62], [1.43, 9.87, 39.75], [1.42, 7.73, 39.73], [4.73, 7.8, 39.72], [4.63, 9.67, 39.64], [3.2, 7.18, 38.79], [3.08, 5.3, 38.87], [6.47, 0.08, 38.77], [6.38, 7.41, 38.75], [3.1, 9.92, 36.85], [3.08, 7.7, 36.77], [6.45, 7.74, 36.78], [6.36, 9.66, 36.68], [4.91, 7.05, 35.84], [4.8, 5.32, 36.38], [1.29, 0.3, 35.83], [1.2, 7.15, 36.02]], "relaxed_positions_A": [[1.08, 8.62, 6.52], [2.75, 7.13, 7.47], [1.45, 5.11, 7.9], [1.79, 0.87, 8.67], [6.26, 8.39, 8.14], [6.52, 6.11, 9.06], [2.9, 8.13, 9.71], [6.08, 1.9, 10.41], [3.47, 5.04, 10.54], [0.6, 8.01, 10.36], [3.86, 1.78, 11.25], [0.4, 3.76, 11.54], [0.67, 1.39, 12.39], [4.74, 8.78, 12.57], [5.68, 4.77, 12.99], [4.28, 2.82, 13.43], [2.55, 6.35, 13.47], [6.0, 1.32, 14.24], [0.82, 7.85, 14.29], [2.22, 9.81, 14.72], [1.32, 3.75, 15.14], [4.09, 6.43, 15.32], [3.8, 8.79, 16.2], [0.43, 6.8, 16.46], [4.18, 3.16, 17.23], [0.0, 0.0, 17.28], [2.67, 6.9, 17.33], [6.42, 3.27, 18.09], [3.05, 1.28, 18.36], [2.75, 3.64, 19.23], [5.53, 6.32, 19.41], [4.63, 0.26, 19.83], [6.02, 2.22, 20.27], [0.84, 8.75, 20.31], [4.3, 3.71, 21.08], [2.57, 7.25, 21.13], [1.17, 5.29, 21.56], [2.1, 1.28, 21.98], [6.18, 8.67, 22.16], [6.47, 6.31, 23.04], [2.96, 8.3, 23.3], [6.12, 1.87, 24.07], [3.42, 5.03, 24.12], [0.73, 8.2, 24.17], [3.88, 1.77, 24.94], [0.37, 3.76, 25.2], [0.67, 1.39, 26.07], [4.74, 8.78, 26.25], [5.68, 4.77, 26.67], [4.28, 2.82, 27.11], [2.55, 6.35, 27.15], [6.0, 1.32, 27.92], [0.82, 7.85, 27.97], [2.22, 9.81, 28.41], [1.15, 3.84, 28.9], [4.08, 6.42, 29.0], [3.78, 8.78, 29.88], [0.42, 6.84, 30.16], [2.97, 2.55, 31.56], [6.84, -0.01, 30.79], [2.67, 6.9, 31.01], [5.21, 3.48, 31.2], [3.32, 1.05, 33.49], [1.56, 4.17, 32.93], [5.48, 6.25, 33.17], [4.85, 9.34, 33.44], [6.71, 2.45, 32.87], [4.92, 2.71, 34.5], [7.01, 4.18, 53.68], [6.96, 2.22, 53.87], [3.45, 2.35, 53.45], [3.33, 4.09, 53.79], [1.85, 1.57, 53.0], [1.81, -0.34, 52.95], [5.11, 4.66, 52.97], [5.13, 1.81, 52.88], [1.83, 4.3, 51.0], [1.75, 2.15, 50.98], [5.14, 2.25, 50.97], [5.01, 4.12, 50.96], [3.57, 1.61, 50.17], [3.48, -0.28, 50.09], [6.8, 4.66, 50.09], [6.77, 1.8, 50.05], [3.5, 4.34, 48.2], [3.46, 2.16, 48.19], [6.81, 2.24, 48.17], [6.7, 4.12, 48.11], [5.25, 1.62, 47.32], [5.16, -0.27, 47.26], [1.61, 4.68, 47.23], [1.57, 1.8, 47.22], [5.15, 4.34, 45.36], [5.11, 2.16, 45.34], [1.58, 2.24, 45.32], [1.47, 4.12, 45.26], [6.9, 1.62, 44.47], [6.81, -0.27, 44.41], [3.26, 4.68, 44.39], [3.22, 1.8, 44.37], [6.79, 4.34, 42.52], [6.76, 2.16, 42.5], [3.23, 2.24, 42.48], [3.12, 4.12, 42.42], [1.67, 1.62, 41.63], [1.58, -0.27, 41.57], [4.9, 4.68, 41.55], [4.87, 1.8, 41.53], [1.61, 4.31, 39.69], [1.56, 2.12, 39.65], [4.9, 2.25, 39.68], [4.82, 4.15, 39.57], [3.38, 1.59, 38.84], [3.27, -0.29, 38.73], [6.64, 4.73, 38.76], [6.51, 1.74, 38.8], [3.25, 4.24, 36.92], [3.24, 2.08, 36.89], [6.65, 2.22, 36.99], [6.55, 4.09, 36.8], [5.17, 1.62, 35.98], [4.98, -0.28, 35.91], [1.47, 4.64, 35.83], [1.36, 1.67, 36.27], [7.0, 9.21, 53.68], [6.95, 7.25, 53.87], [3.43, 7.38, 53.45], [3.32, 9.12, 53.79], [1.84, 6.61, 53.0], [1.79, 4.7, 52.95], [5.13, -0.37, 52.97], [5.12, 6.84, 52.88], [1.81, 9.34, 51.0], [1.73, 7.19, 50.98], [5.12, 7.28, 50.97], [4.99, 9.16, 50.96], [3.55, 6.65, 50.17], [3.47, 4.75, 50.09], [6.82, -0.37, 50.09], [6.75, 6.84, 50.05], [3.48, 9.37, 48.2], [3.45, 7.2, 48.19], [6.79, 7.27, 48.17], [6.68, 9.16, 48.11], [5.24, 6.66, 47.32], [5.15, 4.76, 47.26], [1.62, -0.36, 47.23], [1.56, 6.84, 47.22], [5.13, 9.37, 45.36], [5.1, 7.2, 45.34], [1.56, 7.27, 45.32], [1.45, 9.16, 45.26], [6.89, 6.66, 44.47], [6.79, 4.76, 44.41], [3.27, -0.36, 44.39], [3.2, 6.84, 44.37], [6.78, 9.37, 42.52], [6.75, 7.2, 42.5], [3.21, 7.27, 42.48], [3.1, 9.16, 42.42], [1.66, 6.66, 41.63], [1.57, 4.76, 41.57], [4.92, -0.36, 41.55], [4.85, 6.84, 41.53], [1.59, 9.35, 39.67], [1.57, 7.2, 39.63], [4.88, 7.28, 39.63], [4.8, 9.16, 39.57], [3.36, 6.66, 38.73], [3.23, 4.78, 38.77], [6.63, -0.42, 38.67], [6.53, 6.87, 38.7], [3.28, 9.41, 36.8], [3.26, 7.2, 36.69], [6.6, 7.2, 36.73], [6.53, 9.11, 36.64], [5.06, 6.51, 35.82], [4.91, 4.76, 36.27], [1.46, -0.23, 35.76], [1.38, 6.65, 36.02]], "largest_force_eV_per_A": 0.039}, "notes_on_the_results": {"warnings": ["Ba₃As₁₄'s bare levels, and so the dipole, are those of its partly filled plane, and may be far from a real surface's. So may the line-up, where the crystals hardly bond.", "The joined cell has rearranged, moving an atom of As in Ba₃As₁₄ by 1.5 Å, and another search could end elsewhere.", "The crystals have begun to react or mix, and the values include that. These atoms have lost at least half of their shortest bonds to their own crystal, and are bonded to the other: 1 As of Ba₃As₁₄ (from As to Al)."]}, "run_times": ["structure search with the learned potential PET-MAD and D3 (180 atoms): 411 s on 16 vCPUs (AMD EPYC).", "r²SCAN+rVV10 potentials and edges of a bulk crystal in our DFT code, 2 runs (8 to 34 atoms): 4 to 16 s each on 16 vCPUs (AMD EPYC).", "HSE06 band edges of a bulk crystal in our DFT code (34 atoms): 66 s on 60 vCPUs (Intel Xeon).", "HSE06 band edges of a bulk crystal in our DFT code (8 atoms): 5 s on 16 vCPUs (AMD EPYC).", "r²SCAN+rVV10 relaxation of a slab in our DFT code, 4 runs (68 to 180 atoms): 74 to 2,862 s each on 16 vCPUs (AMD EPYC, Intel Xeon).", "r²SCAN+rVV10 single point of a slab in our DFT code, 3 runs (68 to 180 atoms): 73 to 688 s each on 16 vCPUs (Intel Xeon)."]}